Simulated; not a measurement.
{"material": "Pm-3m SrTiO₃(110) on F-43m AlP(110)", "family": "junctions of semiconductors and insulators", "design": {"substrate": "AlP", "film": "SrTiO3", "fit": 1}, "method": "One abrupt interface between two stoichiometric slabs in vacuum, at 0 K, with the film strained to the substrate. Indices are on the axes of each space group's standard setting. Each crystal was relaxed beforehand in r²SCAN+rVV10 in VASP. The learned potential PET-MAD ranked its faces and endings, and with D3 chose the arrangement, and but for magnetic metals and some other magnets set the film's thinning and inner displacements and each slab's far face, which DFT holds as they are. r²SCAN+rVV10 in our DFT code (PAW, 480 eV, dipole correction) relaxed up to 6 Å on each side of the interface, and the same atoms of each slab alone, for up to three pairs of endings. The values are those of the pair with the highest work of separation less the cost of its two cuts, which is the potential's less what the bare slabs gain in DFT. Band edges are those of the unstrained bulk crystals in HSE06, plus any spin–orbit shift from r²SCAN in VASP, lined up by the atoms' potentials in each slab's middle, and followed to the interface along any field there.", "check_against_measurements": {"summary": "The valence offsets were compared with published measurements on 103 pairs, whatever face was measured, and the conduction offsets on 40, many of them derived from measured gaps. They were 0.91 and 0.93 eV off (root mean square). Half of the valence offsets were within 0.38 eV, but 19 missed by over 1 eV, and the worst by 3.9 eV. Sorted afterwards, those with a face that is said to be made neutral by a partly filled plane, or with a warning of a field, did no better than predicting no change, and those with a gap of over 6 eV were about 1.2 eV off. The work and the dipole are unchecked. About a fifth of the library was added after this comparison: most of its magnets, ordered alloys and semimetals, every crystal of over 24 atoms, and those with Pr, Nd or a noble gas.", "properties": {"valence offset": {"bar": "missed, with a mean error in a change of 0.92 eV, against a bar of 0.35 and 1.76 for predicting no change", "least_change_taken_as_resolved": "0.95 eV"}, "conduction offset": {"bar": "missed, with a mean error in a change of 0.70 eV, against a bar of 0.35 and 1.42 for predicting no change", "least_change_taken_as_resolved": "0.95 eV"}}}, "known_limit": "Our DFT code often warns that a k-mesh, which is shifted off Γ, lacks the crystal's symmetry. For 107 bulk crystals with that warning, the HSE06 gaps were within 0.1 eV of VASP's. Its effect on the slabs is untested.", "warnings": ["Nothing tests how far the two crystals would react in time, or whether this interface could be grown. Other faces, endings or oxygen contents can give very different values."], "caution": "Some of these results are doubtful; see the notes after them.", "substrate": {"formula": "AlP", "space_group": "F-43m", "lattice_lengths_A": [5.464, 5.464, 5.464], "face": "(110)", "cells_in_the_ending": 1, "outer_planes_before_relaxing": "AlP, AlP at 1.9 Å", "on_the_relaxed_bare_face": "each element's outermost atom lies at a depth of 0.0 Å for P and 0.6 Å for Al", "hse06_gap_eV": 2.27, "r2scan_rvv10_gap_without_spin_orbit_coupling_eV": 1.86, "spin_orbit_coupling_included": false, "bare_ionisation_energy_eV": 6.29, "bare_electron_affinity_eV": 4.02}, "film": {"formula": "SrTiO3", "space_group": "Pm-3m", "lattice_lengths_A": [3.902, 3.902, 3.902], "face": "(110)", "cells_in_the_ending": 1, "outer_planes_before_relaxing": "O, SrTiO at 1.4 Å, O₂ at 2.8 Å (the cut goes through a plane of O₂, and leaves it partly filled, with O)", "on_the_relaxed_bare_face": "each element's outermost atom lies at a depth of 0.0 Å for O, 1.0 Å for Ti and 1.1 Å for Sr", "note": "The lattice lengths are the unstrained crystal's, and the bare levels the strained film's.", "hse06_gap_eV": 3.34, "r2scan_rvv10_gap_without_spin_orbit_coupling_eV": 2.27, "spin_orbit_coupling_included": true, "bare_ionisation_energy_eV": 7.25, "bare_electron_affinity_eV": 3.92}, "fit": "1 cell of SrTiO₃(110) on 1 of AlP(110), with [001] along [1-10], in 21.1 Å² and 55 atoms; the film is strained by −1.0% and −1.0% in the plane and +0.7% along its normal", "values": {"valence_offset_eV": -2.91, "conduction_offset_eV": -1.84, "work_of_separation_J_per_m2": 1.72, "shortest_distance_across_A": 1.83, "interface_dipole_eV": -1.94, "alignment": "staggered (type II), with the lower conduction edge in SrTiO₃ and the higher valence edge in AlP"}, "standard_errors": {"valence_offset_eV": 0.2, "conduction_offset_eV": 0.2, "interface_dipole_eV": 0.2}, "definitions": {"valence_offset_eV": "The film's valence edge less the substrate's.", "conduction_offset_eV": "The film's conduction edge less the substrate's.", "work_of_separation_J_per_m2": "The energy to part the interface into two relaxed slabs, with the film still strained.", "shortest_distance_across_A": "The shortest distance between an atom of the substrate and one of the film.", "interface_dipole_eV": "How far joining raises the film's levels against the substrate's, from where a common vacuum level puts them.", "standard_errors": "Rough allowances for tied endings, a field in a slab, charge in r²SCAN's bands or a semimetal's gap on the k-mesh. They aren't statistical, and leave out the method's own error."}, "search": ["the learned potential PET-MAD, with D3's dispersion, relaxed 32 placings, and has a work of separation of 1.80 J/m² for this one", "AlP ends, before relaxing and in one cell of its face, in AlP, AlP at 1.9 Å", "SrTiO₃ ends, before relaxing and in one cell of its face, in O, SrTiO at 1.4 Å, O₂ at 2.8 Å (the cut goes through a plane of O₂, and leaves it partly filled, with O)"], "other_endings": [], "bonding": "shortest distance across 1.83 Å (O–Al, the film's atom first); contacts within 1.17 times their covalent radii and 0.7 Å of both atoms' shortest: O–Al 4.7 per nm² at 1.83 Å, Sr–P 4.7 per nm² at 3.05 Å", "structure": {"cell_A": [[3.863, 0.0, 0.0], [0.0, 5.464, 0.0], [0.0, 0.0, 51.2]], "symbols": "Al P Al P Al P Al P Al P Al P Al P Al P Al P Al P O Sr Ti O O O Sr Ti O O O Sr Ti O O O Sr Ti O O O Sr Ti O O O Sr Ti O O O Sr Ti O O", "substrate_atoms": 20, "positions_from_the_learned_potential_A": [[1.93, 2.33, 7.19], [3.86, 1.22, 6.58], [3.86, 0.0, 8.6], [1.93, 4.1, 8.7], [1.93, 2.72, 10.63], [0.0, 1.34, 10.6], [0.0, 0.0, 12.54], [1.93, 4.1, 12.54], [1.93, 2.73, 14.47], [0.0, 1.37, 14.47], [0.0, 0.0, 16.41], [1.93, 4.1, 16.41], [1.93, 2.73, 18.34], [0.0, 1.37, 18.34], [3.86, 5.46, 20.28], [1.93, 4.09, 20.25], [1.93, 2.74, 22.22], [3.86, 1.38, 22.18], [3.86, 5.38, 24.04], [1.93, 4.02, 24.15], [0.02, 1.38, 44.62], [1.95, 2.51, 43.52], [0.02, 5.43, 43.59], [1.95, 5.0, 43.74], [0.01, 3.65, 42.26], [0.02, 0.9, 42.04], [1.95, 5.19, 40.74], [0.02, 2.49, 40.79], [1.95, 2.41, 40.78], [0.01, 1.06, 39.39], [0.01, 3.79, 39.39], [1.95, 2.43, 38.0], [0.01, 5.16, 38.0], [1.95, 5.16, 38.0], [0.01, 3.79, 36.61], [0.01, 1.06, 36.61], [1.95, 5.16, 35.22], [0.01, 2.43, 35.22], [1.95, 2.43, 35.22], [0.01, 1.06, 33.83], [0.01, 3.79, 33.83], [1.95, 2.43, 32.44], [0.01, 5.16, 32.44], [1.95, 5.16, 32.44], [0.02, 3.85, 30.92], [0.02, 1.12, 31.1], [1.95, 5.19, 29.79], [0.02, 2.43, 29.63], [1.95, 2.41, 29.65], [0.01, 0.77, 28.5], [0.01, 3.35, 27.92], [1.95, 2.23, 26.66], [0.04, 5.09, 27.11], [1.94, 4.99, 27.16], [0.01, 0.8, 25.63]], "relaxed_positions_A": [[1.93, 2.33, 7.19], [3.86, 1.22, 6.58], [3.86, 0.0, 8.6], [1.93, 4.1, 8.7], [1.93, 2.72, 10.63], [0.0, 1.34, 10.6], [0.0, 0.0, 12.54], [1.93, 4.1, 12.54], [1.93, 2.73, 14.47], [0.0, 1.37, 14.47], [0.0, 0.0, 16.41], [1.93, 4.1, 16.41], [1.93, 2.73, 18.34], [0.0, 1.37, 18.34], [3.86, 5.47, 20.27], [1.93, 4.1, 20.27], [1.93, 2.76, 22.23], [3.86, 1.39, 22.2], [3.86, 5.41, 24.06], [1.93, 4.03, 24.2], [0.02, 1.36, 44.61], [1.95, 2.49, 43.51], [0.02, 5.41, 43.58], [1.95, 4.97, 43.73], [0.02, 3.63, 42.25], [0.02, 0.88, 42.03], [1.95, 5.16, 40.73], [0.02, 2.47, 40.78], [1.95, 2.39, 40.77], [0.02, 1.04, 39.38], [0.02, 3.77, 39.38], [1.95, 2.4, 37.99], [0.02, 5.13, 37.99], [1.95, 5.13, 37.99], [0.02, 3.77, 36.6], [0.02, 1.04, 36.6], [1.95, 5.13, 35.21], [0.02, 2.4, 35.21], [1.95, 2.4, 35.21], [0.02, 1.04, 33.82], [0.02, 3.77, 33.82], [1.95, 2.4, 32.43], [0.02, 5.13, 32.43], [1.95, 5.13, 32.43], [0.02, 3.82, 30.94], [0.02, 1.09, 31.12], [1.95, 5.16, 29.77], [0.02, 2.4, 29.62], [1.95, 2.4, 29.68], [0.02, 0.76, 28.5], [0.02, 3.35, 27.96], [1.95, 2.23, 26.65], [0.04, 5.1, 27.09], [1.95, 5.01, 27.19], [0.01, 0.84, 25.66]], "largest_force_eV_per_A": 0.023}, "notes_on_the_results": {"warnings": ["SrTiO₃'s bare levels, and so the dipole, are those of its partly filled plane, and may be far from a real surface's. So may the line-up, where the crystals hardly bond.", "In r²SCAN's narrower gaps the two crystals' bands overlap, so charge that passes between them may make the offsets too small."]}, "run_times": ["structure search with the learned potential PET-MAD and D3 (55 atoms): 209 s on 16 vCPUs (AMD EPYC).", "r²SCAN+rVV10 potentials and edges of a bulk crystal in our DFT code, 2 runs (2 to 5 atoms): 4 to 12 s each on 16 vCPUs (AMD EPYC).", "HSE06 band edges of a bulk crystal in our DFT code, 2 runs (2 to 5 atoms): 4 to 5 s each on 16 vCPUs (AMD EPYC, Intel Xeon).", "r²SCAN+rVV10 relaxation of a slab in our DFT code, 3 runs (20 to 55 atoms): 29 to 110 s each on 16 vCPUs (AMD EPYC).", "r²SCAN+rVV10 single point of a slab in our DFT code, 3 runs (20 to 55 atoms): 7 to 31 s each on 16 vCPUs (AMD EPYC)."]}